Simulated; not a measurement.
{"material": "C2/m NbTe₂(10-1) on Fd-3m La₂Hf₂O₇(110)", "family": "metals on semiconductors and insulators", "design": {"substrate": "La2Hf2O7", "film": "NbTe2", "fit": 1}, "method": "One abrupt interface between two stoichiometric slabs in vacuum, at 0 K, with the film strained to the substrate. Indices are on the axes of each space group's standard setting. Each crystal was relaxed beforehand in r²SCAN+rVV10 in VASP. The learned potential PET-MAD ranked its faces and endings, and with D3 chose the arrangement, and but for magnetic metals and some other magnets set the film's thinning and inner displacements and each slab's far face, which DFT holds as they are. r²SCAN+rVV10 in our DFT code (PAW, 480 eV, dipole correction) relaxed up to 6 Å on each side of the interface, and the same atoms of each slab alone, for up to three pairs of endings. The values are those of the pair with the highest work of separation less the cost of its two cuts, which is the potential's less what the bare slabs gain in DFT. Band edges are those of the unstrained bulk crystals in HSE06, plus any spin–orbit shift from r²SCAN in VASP, lined up by the atoms' potentials in each slab's middle, and followed to the interface along any field there.", "check_against_measurements": {"summary": "The barriers were compared with published measurements on 249 pairs, whatever face was measured and with a pair's two barriers related by its measured gap, and were 0.45 eV off for electrons and 0.53 for holes (root mean square), with the largest misses on wide gaps. Their differences between two substrates under one metal beat predicting none, though for electrons only narrowly without the gaps of over 5 eV, but those between two metals on one substrate didn't: they were 0.44 eV off against 0.38, though 70% of those measured at 0.2 eV or more had the right sign. The works were compared with those of 62 pairs, mostly from liquid drops on ceramics or glass and then raised by 28% (the median by which the solid metals' calculated surface energies exceed their liquids' measured surface tensions), and were 0.76 J/m² too high on average, most of all on nitrides, SiC and diamond, and their differences were worse than predicting none (1.04 against 0.54 J/m²). The dipole is unchecked. Where two metals' barriers were calculated to differ by 0.65 eV or more, the measured difference was typically a third of that, so a ranking of metals is the calculation's, and may not hold in real contacts. The 25 electron barriers that were calculated at 0.6 eV or less, with 1.5 eV or more for holes, were 0.5 eV too low on average. About a fifth of the library was added after this comparison: most of its magnets, ordered alloys and semimetals, every crystal of over 24 atoms, and those with Pr, Nd or a noble gas. Eleven electron barriers with those metals, seven of them Cr's, were then 0.77 eV off, or 0.43 without Cr on BN, which was 2.2 eV too low. Three more were stopped unfinished.", "properties": {"electron barrier": {"bar": "missed, with an error in a change of substrate of 0.63 eV, against a bar of 0.40 and 1.31 for predicting no change", "least_change_taken_as_resolved": "0.65 eV"}, "hole barrier": {"bar": "missed, with an error in a change of substrate of 0.80 eV, against a bar of 0.40 and 1.71 for predicting no change", "least_change_taken_as_resolved": "0.8 eV"}}, "failed": {"a barrier's change between two metals on one substrate": "an error of 0.44 eV, against a bar of 0.40 and 0.38 for predicting no change", "work of separation": "an error in a change of 1.04 J/m², against a bar of 0.45 and 0.54 for predicting no change"}}, "known_limit": "Against measurements of liquid metals on crystals with a gap, this method's works of separation did worse than predicting no change. They are those of ideal, clean faces, and can be many times the measured ones, above all on diamond, SiC and nitrides. Our DFT code often warns that a k-mesh, which is shifted off Γ, lacks the crystal's symmetry. For 107 bulk crystals with that warning, the HSE06 gaps were within 0.1 eV of VASP's. Its effect on the slabs is untested.", "warnings": ["Nothing tests how far the two crystals would react in time, or whether this interface could be grown. Other faces, endings or oxygen contents can give very different values."], "caution": "Some of these results are doubtful; see the notes after them.", "substrate": {"formula": "La2Hf2O7", "space_group": "Fd-3m", "lattice_lengths_A": [10.736, 10.736, 10.736], "face": "(110)", "cells_in_the_ending": 1, "outer_planes_before_relaxing": "O₂, LaHf at 0.3 Å, O₂ at 0.7 Å, La₂Hf₂O₆ at 2.2 Å (the cut goes through a plane of O₄, and leaves it partly filled, with O₂)", "on_the_relaxed_bare_face": "each element's outermost atom lies at a depth of 0.0 Å for O, 0.2 Å for La and 0.3 Å for Hf", "hse06_gap_eV": 5.9, "r2scan_rvv10_gap_without_spin_orbit_coupling_eV": 4.76, "spin_orbit_coupling_included": true, "bare_ionisation_energy_eV": 6.67, "bare_electron_affinity_eV": 0.76}, "film": {"formula": "NbTe2", "space_group": "C2/m", "lattice_lengths_A": [14.805, 3.678, 9.427], "face": "(10-1)", "cells_in_the_ending": 1, "outer_planes_before_relaxing": "Te, NbTe at 1.4 Å, Te at 2.0 Å, Nb at 2.7 Å", "on_the_relaxed_bare_face": "each element's outermost atom lies at a depth of 0.0 Å for Te and 1.4 Å for Nb", "note": "The lattice lengths are the unstrained crystal's, and the bare levels the strained film's.", "bare_work_function_eV": 4.99}, "fit": "3 cells of NbTe₂(10-1) on 2 of La₂Hf₂O₇(110), with [010] along [001], in 163.0 Å² and 301 atoms; the film is strained by +4.7% and −2.7% in the plane and −1.7% along its normal", "values": {"electron_barrier_eV": 2.97, "hole_barrier_eV": 2.93, "work_of_separation_J_per_m2": 0.38, "shortest_distance_across_A": 1.86, "interface_dipole_eV": 1.26}, "standard_errors": {}, "definitions": {"electron_barrier_eV": "The substrate's conduction edge less the Fermi level.", "hole_barrier_eV": "The Fermi level less the substrate's valence edge.", "work_of_separation_J_per_m2": "The energy to part the interface into two relaxed slabs, with the film still strained.", "shortest_distance_across_A": "The shortest distance between an atom of the substrate and one of the film.", "interface_dipole_eV": "How far joining raises the film's levels against the substrate's, from where a common vacuum level puts them."}, "search": ["the learned potential PET-MAD, with D3's dispersion, relaxed 32 placings, and has a work of separation of 0.28 J/m² for this one", "La₂Hf₂O₇ ends, before relaxing and in one cell of its face, in O₂, LaHf at 0.3 Å, O₂ at 0.7 Å, La₂Hf₂O₆ at 2.2 Å (the cut goes through a plane of O₄, and leaves it partly filled, with O₂)", "NbTe₂ ends, before relaxing and in one cell of its face, in Te, NbTe at 1.4 Å, Te at 2.0 Å, Nb at 2.7 Å"], "other_endings": [], "bonding": "shortest distance across 1.86 Å (Nb–O, the film's atom first); contacts within 1.17 times their covalent radii and 0.7 Å of both atoms' shortest: Nb–O 0.6 per nm² at 1.86 Å, Te–Hf 0.6 per nm² at 2.87 Å, Te–La 1.8 per nm² at 3.40–3.89 Å", "structure": {"cell_A": [[0.0, 10.736, 0.0], [-15.183, 0.0, 0.0], [0.0, 0.0, 50.4]], "symbols": "O O La Hf O O La La Hf Hf O O O O O O O O O O La La Hf Hf O O O O La La Hf Hf O O O O O O O O O O La La Hf Hf O O O O La La Hf Hf O O O O O O O O O O La La Hf Hf O O O O La La Hf Hf O O O O O O O O O O La La Hf Hf O O O O La La Hf Hf O O O O O O O O La Hf O O O O La Hf O O La La Hf Hf O O O O O O O O O O La La Hf Hf O O O O La La Hf Hf O O O O O O O O O O La La Hf Hf O O O O La La Hf Hf O O O O O O O O O O La La Hf Hf O O O O La La Hf Hf O O O O O O O O O O La La Hf Hf O O O O La La Hf Hf O O O O O O O O La Hf O O Te Nb Te Te Nb Te Te Nb Te Te Nb Te Te Nb Te Te Nb Te Te Nb Te Te Nb Te Te Nb Te Te Nb Te Te Nb Te Te Nb Te Te Nb Te Te Nb Te Te Nb Te Te Nb Te Te Nb Te Te Nb Te Te Nb Te Te Nb Te Te Nb Te Te Nb Te Te Nb Te Te Nb Te Te Nb Te Te Nb Te Te Nb Te", "substrate_atoms": 220, "positions_from_the_learned_potential_A": [[-1.69, 8.11, 7.49], [-5.9, 8.11, 7.48], [-3.8, 9.57, 7.69], [-0.0, 9.23, 7.83], [-6.12, 0.01, 8.04], [-1.47, 0.01, 8.04], [-5.67, 6.7, 9.45], [-1.92, 6.7, 9.45], [-5.79, 1.2, 9.64], [-1.8, 1.2, 9.64], [-3.8, 8.3, 9.51], [-15.18, 5.51, 9.59], [-15.18, 2.12, 9.57], [-3.8, 0.72, 9.32], [-15.18, 8.55, 9.64], [-3.8, 5.18, 9.56], [-6.01, 10.7, 11.15], [-5.34, 2.7, 11.01], [-2.26, 2.7, 11.01], [-1.58, 10.7, 11.15], [-0.0, 4.04, 11.31], [-3.8, 9.26, 11.55], [-7.59, 9.32, 11.54], [-3.8, 4.1, 11.34], [-1.58, 8.07, 11.82], [-2.24, 5.36, 11.83], [-5.36, 5.36, 11.83], [-6.01, 8.07, 11.82], [-1.9, 1.34, 13.36], [-5.69, 1.34, 13.36], [-1.9, 6.71, 13.36], [-5.69, 6.71, 13.36], [-0.0, 2.68, 13.36], [-3.8, 10.74, 13.36], [-3.8, 7.57, 13.36], [-7.59, 5.85, 13.36], [-3.8, 3.16, 13.36], [-7.59, 10.26, 13.36], [-2.24, 5.37, 14.91], [-1.56, 8.05, 14.91], [-6.03, 8.05, 14.91], [-5.35, 5.37, 14.91], [-3.8, 9.39, 15.25], [-7.59, 4.03, 15.25], [-3.8, 4.03, 15.25], [-7.59, 9.39, 15.25], [-5.35, 2.68, 15.59], [-6.03, 10.74, 15.59], [-1.56, 10.74, 15.59], [-2.24, 2.68, 15.59], [-5.69, 6.71, 17.15], [-1.9, 6.71, 17.15], [-5.69, 1.34, 17.15], [-1.9, 1.34, 17.15], [-3.8, 8.05, 17.15], [-7.59, 5.37, 17.15], [-7.59, 2.2, 17.15], [-3.8, 0.48, 17.15], [-7.59, 8.53, 17.15], [-3.8, 4.89, 17.15], [-6.03, 0.0, 18.71], [-5.35, 2.68, 18.71], [-2.24, 2.68, 18.71], [-1.56, 0.0, 18.71], [-7.59, 4.03, 19.05], [-3.8, 9.39, 19.05], [-7.59, 9.39, 19.05], [-3.8, 4.03, 19.05], [-1.56, 8.05, 19.39], [-2.24, 5.37, 19.39], [-5.35, 5.37, 19.39], [-6.03, 8.05, 19.39], [-1.94, 1.44, 20.96], [-5.66, 1.44, 20.96], [-1.89, 6.66, 20.94], [-5.7, 6.66, 20.94], [-7.59, 2.73, 20.99], [-3.8, 0.02, 20.93], [-3.8, 7.56, 20.93], [-7.59, 5.87, 20.89], [-3.8, 3.18, 20.98], [-7.58, 10.29, 20.94], [-2.23, 5.35, 22.47], [-1.57, 8.07, 22.44], [-6.03, 8.06, 22.47], [-5.36, 5.34, 22.47], [-3.79, 9.23, 22.72], [-7.6, 4.03, 23.08], [-3.8, 4.11, 23.02], [-7.59, 9.34, 22.74], [-5.34, 2.71, 23.3], [-5.98, 10.7, 23.17], [-1.62, 10.71, 23.14], [-2.25, 2.71, 23.28], [-5.67, 6.76, 24.86], [-1.92, 6.73, 24.85], [-5.78, 1.2, 24.68], [-1.82, 1.2, 24.66], [-3.79, 8.34, 24.8], [-7.58, 5.53, 24.73], [-7.59, 2.13, 24.75], [-3.8, 0.87, 25.1], [-7.6, 8.57, 24.66], [-3.81, 5.2, 24.75], [-6.12, 0.0, 26.27], [-1.47, 10.68, 26.19], [-3.85, 9.59, 26.73], [-7.6, 9.23, 26.48], [-1.66, 8.03, 26.79], [-5.89, 8.12, 26.79], [-9.28, 8.11, 7.49], [-13.5, 8.11, 7.48], [-11.39, 9.57, 7.69], [-7.59, 9.23, 7.83], [-13.71, 0.01, 8.04], [-9.07, 0.01, 8.04], [-13.26, 6.7, 9.45], [-9.52, 6.7, 9.45], [-13.38, 1.2, 9.64], [-9.4, 1.2, 9.64], [-11.39, 8.3, 9.51], [-7.59, 5.51, 9.59], [-7.59, 2.12, 9.57], [-11.39, 0.72, 9.32], [-7.59, 8.55, 9.64], [-11.39, 5.18, 9.56], [-13.6, 10.7, 11.15], [-12.93, 2.7, 11.01], [-9.85, 2.7, 11.01], [-9.17, 10.7, 11.15], [-7.59, 4.04, 11.31], [-11.39, 9.26, 11.55], [-0.0, 9.32, 11.54], [-11.39, 4.1, 11.34], [-9.17, 8.07, 11.82], [-9.83, 5.36, 11.83], [-12.95, 5.36, 11.83], [-13.6, 8.07, 11.82], [-9.49, 1.34, 13.36], [-13.29, 1.34, 13.36], [-9.49, 6.71, 13.36], [-13.29, 6.71, 13.36], [-7.59, 2.68, 13.36], [-11.39, 10.74, 13.36], [-11.39, 7.57, 13.36], [0.0, 5.85, 13.36], [-11.39, 3.16, 13.36], [0.0, 10.26, 13.36], [-9.83, 5.37, 14.91], [-9.15, 8.05, 14.91], [-13.63, 8.05, 14.91], [-12.95, 5.37, 14.91], [-11.39, 9.39, 15.25], [0.0, 4.03, 15.25], [-11.39, 4.03, 15.25], [0.0, 9.39, 15.25], [-12.95, 2.68, 15.59], [-13.63, 10.74, 15.59], [-9.15, 10.74, 15.59], [-9.83, 2.68, 15.59], [-13.29, 6.71, 17.15], [-9.49, 6.71, 17.15], [-13.29, 1.34, 17.15], [-9.49, 1.34, 17.15], [-11.39, 8.05, 17.15], [0.0, 5.37, 17.15], [0.0, 2.2, 17.15], [-11.39, 0.48, 17.15], [0.0, 8.53, 17.15], [-11.39, 4.89, 17.15], [-13.63, 0.0, 18.71], [-12.95, 2.68, 18.71], [-9.83, 2.68, 18.71], [-9.15, 0.0, 18.71], [0.0, 4.03, 19.05], [-11.39, 9.39, 19.05], [0.0, 9.39, 19.05], [-11.39, 4.03, 19.05], [-9.15, 8.05, 19.39], [-9.83, 5.37, 19.39], [-12.95, 5.37, 19.39], [-13.63, 8.05, 19.39], [-9.53, 1.45, 20.96], [-13.26, 1.44, 20.95], [-9.47, 6.66, 20.94], [-13.29, 6.66, 20.94], [-0.0, 2.72, 20.98], [-11.39, 0.03, 20.93], [-11.38, 7.56, 20.93], [-15.18, 5.87, 20.9], [-11.38, 3.18, 20.98], [-0.0, 10.29, 20.93], [-9.81, 5.34, 22.46], [-9.15, 8.06, 22.46], [-13.61, 8.08, 22.44], [-12.94, 5.36, 22.48], [-11.38, 9.23, 22.71], [-0.01, 4.03, 23.06], [-11.38, 4.11, 23.02], [-15.18, 9.34, 22.73], [-12.94, 2.72, 23.27], [-13.58, 10.72, 23.14], [-9.2, 10.7, 23.16], [-9.84, 2.71, 23.3], [-13.25, 6.72, 24.83], [-9.51, 6.76, 24.88], [-13.37, 1.21, 24.65], [-9.4, 1.19, 24.68], [-11.36, 8.34, 24.77], [-15.18, 5.5, 24.75], [-0.01, 2.13, 24.74], [-11.39, 0.86, 25.07], [-0.01, 8.49, 24.6], [-11.37, 5.2, 24.75], [-13.71, 10.7, 26.17], [-9.06, 10.73, 26.26], [-11.45, 9.59, 26.69], [-0.01, 9.21, 26.43], [-9.26, 8.08, 26.82], [-13.43, 8.11, 26.7], [-9.94, 9.74, 42.92], [-8.46, 0.79, 41.43], [-12.84, 0.79, 41.56], [-6.38, 9.74, 41.32], [-11.09, 9.74, 40.25], [-0.52, 9.73, 39.6], [-9.31, 0.79, 38.94], [-13.57, 0.79, 38.98], [-3.78, 0.79, 38.55], [-12.07, 2.58, 37.57], [-2.24, 9.73, 37.16], [-6.58, 9.72, 37.09], [-0.11, 0.8, 36.57], [-4.79, 0.78, 35.84], [-9.48, 0.77, 35.11], [-3.0, 9.72, 34.59], [-7.34, 9.72, 34.52], [-12.66, 9.72, 34.19], [-5.8, 0.77, 33.14], [-11.17, 0.79, 32.72], [-0.31, 0.82, 32.77], [-9.05, 9.72, 32.08], [-13.54, 9.91, 31.55], [-3.44, 2.61, 30.18], [-11.85, 0.82, 30.08], [-1.26, 1.07, 30.31], [-14.83, 2.56, 28.73], [-9.94, 2.58, 42.92], [-8.46, 4.37, 41.43], [-12.84, 4.37, 41.56], [-6.38, 2.58, 41.32], [-11.09, 2.58, 40.25], [-0.52, 2.58, 39.6], [-9.31, 4.37, 38.94], [-13.57, 4.37, 38.98], [-3.78, 4.36, 38.55], [-12.07, 6.16, 37.57], [-2.24, 2.58, 37.16], [-6.58, 2.57, 37.09], [-0.11, 4.37, 36.57], [-4.79, 4.35, 35.84], [-9.48, 4.34, 35.11], [-3.01, 2.57, 34.59], [-7.34, 2.56, 34.52], [-12.72, 2.56, 34.12], [-5.81, 4.35, 33.13], [-11.2, 4.29, 32.68], [-0.37, 4.32, 32.65], [-9.04, 2.56, 32.06], [-13.65, 2.56, 31.42], [-3.41, 6.08, 30.22], [-11.87, 4.32, 30.07], [-1.23, 4.34, 30.15], [-14.78, 6.05, 28.7], [-9.94, 6.16, 42.92], [-8.46, 7.95, 41.43], [-12.84, 7.95, 41.56], [-6.38, 6.16, 41.32], [-11.09, 6.16, 40.25], [-0.52, 6.15, 39.6], [-9.31, 7.95, 38.94], [-13.57, 7.95, 38.98], [-3.78, 7.94, 38.55], [-12.07, 9.74, 37.57], [-2.24, 6.16, 37.16], [-6.58, 6.15, 37.09], [-0.11, 7.95, 36.57], [-4.79, 7.93, 35.84], [-9.48, 7.92, 35.11], [-3.0, 6.15, 34.59], [-7.34, 6.13, 34.52], [-12.72, 6.11, 34.05], [-5.81, 7.93, 33.13], [-11.19, 7.96, 32.72], [-0.26, 7.9, 32.59], [-9.08, 6.13, 32.09], [-13.69, 5.96, 31.38], [-3.19, 9.73, 30.2], [-12.0, 7.94, 30.17], [-1.24, 7.64, 30.15], [-14.94, 9.8, 29.21]], "relaxed_positions_A": [[-1.69, 8.11, 7.49], [-5.9, 8.11, 7.48], [-3.8, 9.57, 7.69], [-0.0, 9.23, 7.83], [-6.12, 0.01, 8.04], [-1.47, 0.01, 8.04], [-5.67, 6.7, 9.45], [-1.92, 6.7, 9.45], [-5.79, 1.2, 9.64], [-1.8, 1.2, 9.64], [-3.8, 8.3, 9.51], [-15.18, 5.51, 9.59], [-15.18, 2.12, 9.57], [-3.8, 0.72, 9.32], [-15.18, 8.55, 9.64], [-3.8, 5.18, 9.56], [-6.01, 10.7, 11.15], [-5.34, 2.7, 11.01], [-2.26, 2.7, 11.01], [-1.58, 10.7, 11.15], [-0.0, 4.04, 11.31], [-3.8, 9.26, 11.55], [-7.59, 9.32, 11.54], [-3.8, 4.1, 11.34], [-1.58, 8.07, 11.82], [-2.24, 5.36, 11.83], [-5.36, 5.36, 11.83], [-6.01, 8.07, 11.82], [-1.9, 1.34, 13.36], [-5.69, 1.34, 13.36], [-1.9, 6.71, 13.36], [-5.69, 6.71, 13.36], [0.0, 2.68, 13.36], [-3.8, 10.74, 13.36], [-3.8, 7.57, 13.36], [-7.59, 5.85, 13.36], [-3.8, 3.16, 13.36], [-7.59, 10.26, 13.36], [-2.24, 5.37, 14.91], [-1.56, 8.05, 14.91], [-6.03, 8.05, 14.91], [-5.35, 5.37, 14.91], [-3.8, 9.39, 15.25], [-7.59, 4.03, 15.25], [-3.8, 4.03, 15.25], [-7.59, 9.39, 15.25], [-5.35, 2.68, 15.59], [-6.03, 10.74, 15.59], [-1.56, 10.74, 15.59], [-2.24, 2.68, 15.59], [-5.69, 6.71, 17.15], [-1.9, 6.71, 17.15], [-5.69, 1.34, 17.15], [-1.9, 1.34, 17.15], [-3.8, 8.05, 17.15], [-7.59, 5.37, 17.15], [-7.59, 2.2, 17.15], [-3.8, 0.48, 17.15], [-7.59, 8.53, 17.15], [-3.8, 4.89, 17.15], [-6.03, 0.0, 18.71], [-5.35, 2.68, 18.71], [-2.24, 2.68, 18.71], [-1.56, 0.0, 18.71], [-7.59, 4.03, 19.05], [-3.8, 9.39, 19.05], [-7.59, 9.39, 19.05], [-3.8, 4.03, 19.05], [-1.56, 8.05, 19.39], [-2.24, 5.37, 19.39], [-5.35, 5.37, 19.39], [-6.03, 8.05, 19.39], [-1.93, 1.42, 20.95], [-5.67, 1.42, 20.94], [-1.89, 6.66, 20.93], [-5.7, 6.66, 20.95], [-7.59, 2.73, 20.99], [-3.8, 0.01, 20.96], [-3.8, 7.57, 20.95], [-7.59, 5.88, 20.91], [-3.79, 3.19, 20.98], [-7.58, 10.28, 20.95], [-2.22, 5.36, 22.51], [-1.57, 8.04, 22.47], [-6.02, 8.04, 22.5], [-5.36, 5.34, 22.47], [-3.8, 9.24, 22.75], [-7.59, 4.05, 23.04], [-3.8, 4.09, 23.0], [-7.59, 9.33, 22.75], [-5.35, 2.71, 23.27], [-5.98, 10.7, 23.18], [-1.63, 10.69, 23.16], [-2.25, 2.69, 23.28], [-5.66, 6.75, 24.89], [-1.94, 6.67, 24.71], [-5.8, 1.25, 24.65], [-1.83, 1.18, 24.67], [-3.75, 8.31, 24.86], [-7.57, 5.53, 24.74], [-7.6, 2.15, 24.73], [-3.82, 0.91, 25.11], [-7.6, 8.58, 24.68], [-3.8, 5.18, 24.74], [-6.15, 0.04, 26.25], [-1.51, 10.57, 26.15], [-4.03, 9.71, 26.71], [-7.64, 9.25, 26.5], [-1.56, 7.9, 27.15], [-5.92, 8.18, 26.82], [-9.28, 8.11, 7.49], [-13.5, 8.11, 7.48], [-11.39, 9.57, 7.69], [-7.59, 9.23, 7.83], [-13.71, 0.01, 8.04], [-9.07, 0.01, 8.04], [-13.26, 6.7, 9.45], [-9.52, 6.7, 9.45], [-13.38, 1.2, 9.64], [-9.4, 1.2, 9.64], [-11.39, 8.3, 9.51], [-7.59, 5.51, 9.59], [-7.59, 2.12, 9.57], [-11.39, 0.72, 9.32], [-7.59, 8.55, 9.64], [-11.39, 5.18, 9.56], [-13.6, 10.7, 11.15], [-12.93, 2.7, 11.01], [-9.85, 2.7, 11.01], [-9.17, 10.7, 11.15], [-7.59, 4.04, 11.31], [-11.39, 9.26, 11.55], [-0.0, 9.32, 11.54], [-11.39, 4.1, 11.34], [-9.17, 8.07, 11.82], [-9.83, 5.36, 11.83], [-12.95, 5.36, 11.83], [-13.6, 8.07, 11.82], [-9.49, 1.34, 13.36], [-13.29, 1.34, 13.36], [-9.49, 6.71, 13.36], [-13.29, 6.71, 13.36], [-7.59, 2.68, 13.36], [-11.39, 10.74, 13.36], [-11.39, 7.57, 13.36], [0.0, 5.85, 13.36], [-11.39, 3.16, 13.36], [0.0, 10.26, 13.36], [-9.83, 5.37, 14.91], [-9.15, 8.05, 14.91], [-13.63, 8.05, 14.91], [-12.95, 5.37, 14.91], [-11.39, 9.39, 15.25], [0.0, 4.03, 15.25], [-11.39, 4.03, 15.25], [0.0, 9.39, 15.25], [-12.95, 2.68, 15.59], [-13.63, 10.74, 15.59], [-9.15, 10.74, 15.59], [-9.83, 2.68, 15.59], [-13.29, 6.71, 17.15], [-9.49, 6.71, 17.15], [-13.29, 1.34, 17.15], [-9.49, 1.34, 17.15], [-11.39, 8.05, 17.15], [0.0, 5.37, 17.15], [0.0, 2.2, 17.15], [-11.39, 0.48, 17.15], [0.0, 8.53, 17.15], [-11.39, 4.89, 17.15], [-13.63, 0.0, 18.71], [-12.95, 2.68, 18.71], [-9.83, 2.68, 18.71], [-9.15, 0.0, 18.71], [0.0, 4.03, 19.05], [-11.39, 9.39, 19.05], [0.0, 9.39, 19.05], [-11.39, 4.03, 19.05], [-9.15, 8.05, 19.39], [-9.83, 5.37, 19.39], [-12.95, 5.37, 19.39], [-13.63, 8.05, 19.39], [-9.52, 1.44, 20.95], [-13.26, 1.42, 20.92], [-9.48, 6.67, 20.94], [-13.3, 6.66, 20.94], [-0.0, 2.71, 20.99], [-11.39, 0.03, 20.94], [-11.39, 7.57, 20.95], [-15.19, 5.87, 20.9], [-11.39, 3.18, 20.97], [-0.01, 10.27, 20.95], [-9.81, 5.35, 22.48], [-9.14, 8.05, 22.47], [-13.63, 8.05, 22.48], [-12.95, 5.35, 22.48], [-11.38, 9.26, 22.74], [0.0, 4.0, 23.05], [-11.38, 4.12, 23.0], [-15.2, 9.33, 22.75], [-12.94, 2.72, 23.27], [-13.6, 10.7, 23.16], [-9.18, 10.7, 23.16], [-9.85, 2.7, 23.28], [-13.25, 6.71, 24.81], [-9.51, 6.72, 24.86], [-13.35, 1.24, 24.62], [-9.41, 1.21, 24.65], [-11.34, 8.28, 24.76], [-15.2, 5.49, 24.73], [-0.02, 2.09, 24.74], [-11.39, 0.78, 25.0], [-0.07, 8.49, 24.66], [-11.38, 5.17, 24.75], [-13.71, 10.78, 26.21], [-9.07, 10.76, 26.25], [-11.32, 9.56, 26.69], [0.15, 9.34, 26.42], [-9.3, 8.13, 26.82], [-13.37, 8.17, 26.67], [-9.81, 9.81, 42.83], [-8.33, 0.87, 41.34], [-12.71, 0.87, 41.47], [-6.25, 9.81, 41.23], [-10.96, 9.82, 40.16], [-0.39, 9.81, 39.51], [-9.18, 0.87, 38.85], [-13.44, 0.87, 38.89], [-3.65, 0.86, 38.46], [-11.94, 2.66, 37.48], [-2.12, 9.81, 37.07], [-6.46, 9.8, 37.0], [0.02, 0.87, 36.48], [-4.66, 0.85, 35.75], [-9.35, 0.84, 35.02], [-2.85, 9.79, 34.48], [-7.21, 9.8, 34.42], [-12.64, 9.78, 34.09], [-5.66, 0.85, 33.02], [-11.05, 0.86, 32.67], [-0.19, 0.91, 32.65], [-8.92, 9.79, 31.98], [-13.33, 10.15, 31.46], [-3.24, 2.63, 30.3], [-11.6, 0.91, 29.96], [-1.04, 1.19, 30.16], [-14.54, 2.62, 28.6], [-9.81, 2.66, 42.83], [-8.33, 4.45, 41.34], [-12.71, 4.45, 41.47], [-6.25, 2.66, 41.23], [-10.96, 2.66, 40.16], [-0.39, 2.65, 39.51], [-9.18, 4.45, 38.85], [-13.44, 4.45, 38.89], [-3.65, 4.44, 38.46], [-11.94, 6.24, 37.48], [-2.12, 2.65, 37.07], [-6.46, 2.64, 37.0], [0.02, 4.45, 36.48], [-4.66, 4.43, 35.75], [-9.35, 4.42, 35.02], [-2.87, 2.65, 34.49], [-7.21, 2.64, 34.42], [-12.61, 2.64, 34.05], [-5.66, 4.43, 33.02], [-11.05, 4.4, 32.65], [-0.23, 4.43, 32.49], [-8.91, 2.63, 31.98], [-13.43, 2.64, 31.32], [-3.34, 5.94, 29.86], [-11.54, 4.32, 29.95], [-1.03, 4.33, 29.96], [-14.4, 6.02, 28.65], [-9.81, 6.23, 42.83], [-8.33, 8.02, 41.34], [-12.71, 8.03, 41.47], [-6.25, 6.24, 41.23], [-10.96, 6.24, 40.16], [-0.39, 6.23, 39.51], [-9.18, 8.03, 38.85], [-13.44, 8.03, 38.89], [-3.65, 8.02, 38.46], [-11.94, 9.82, 37.48], [-2.12, 6.23, 37.07], [-6.46, 6.22, 37.0], [0.02, 8.03, 36.48], [-4.66, 8.01, 35.75], [-9.35, 8.0, 35.02], [-2.85, 6.24, 34.48], [-7.21, 6.21, 34.42], [-12.66, 6.21, 34.01], [-5.66, 8.0, 33.02], [-11.06, 8.01, 32.71], [-0.07, 7.95, 31.79], [-8.92, 6.21, 32.0], [-13.36, 5.85, 31.3], [-2.98, 9.8, 29.94], [-11.78, 8.02, 30.13], [-1.45, 7.55, 28.97], [-14.86, 9.79, 29.24]], "largest_force_eV_per_A": 0.078}, "notes_on_the_results": {"warnings": ["La₂Hf₂O₇'s bare levels, and so the dipole, are those of its partly filled plane, and may be far from a real surface's. So may the line-up, where the crystals hardly bond."]}, "run_times": ["structure search with the learned potential PET-MAD and D3 (301 atoms): 986 s on 16 vCPUs (AMD EPYC).", "r²SCAN+rVV10 potentials and edges of a bulk crystal in our DFT code (22 atoms): 9 s on 16 vCPUs (AMD EPYC).", "HSE06 band edges of a bulk crystal in our DFT code (22 atoms): 20 s on 60 vCPUs (AMD EPYC).", "r²SCAN+rVV10 relaxation of a slab in our DFT code (301 atoms): 2,998 s on 60 vCPUs (Intel Xeon).", "r²SCAN+rVV10 single point of a slab in our DFT code (301 atoms): 786 s on 60 vCPUs (Intel Xeon).", "r²SCAN+rVV10 relaxation of a slab in our DFT code, 2 runs (81 to 220 atoms): 354 to 611 s each on 16 vCPUs (AMD EPYC, Intel Xeon).", "r²SCAN+rVV10 single point of a slab in our DFT code, 2 runs (81 to 220 atoms): 110 to 467 s each on 16 vCPUs (AMD EPYC).", "r²SCAN+rVV10 relaxation of a slab in our DFT code, with no result as it stopped with an error, 2 runs: 1,611 to 1,829 s each on 16 vCPUs (AMD EPYC)."]}